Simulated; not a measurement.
{"reaction": "WOF4 + Si2H6 → W(SiH3O)(SiH3)F4", "what": "Addition in the gas: the Si–SiH3 bond of Si2H6 adds across W=O, with SiH3 going to W.", "about": "One reaction of two uncharged molecules in the gas. The first is a precursor for atomic layer or chemical vapour deposition, a fragment of one or the product of its earlier exchanges, and the other a co-reactant, etchant, by-product or radical that it may meet. Such reactions run where doses overlap, and are only analogues of those on a surface. The reaction was listed by rule, so the same pair may react faster in another way, and its molecules may never have been made. Each is taken as a monomer, though some, such as BH3 and many of Al's, dimerise. Formulas show which atoms are joined, and no multiple bonds.", "method": {"program": "PySCF 2.15.1, in Gaussian basis sets with density fitting. Elements beyond Kr have scalar-relativistic core potentials, and lighter ones no relativity.", "search": "The learned potential OrbMol-v2 searched each molecule's shapes, conformers and spins. It sought the path from random guesses with the bonds half made, and by drawing the free molecules together, and followed each saddle down on both sides. Isomers of one complex are taken to interconvert freely.", "structures": "The lowest few forms of each molecule and the lowest path's saddles were relaxed in ωB97X-D3(BJ), in def2-TZVP with def2-SVP on C and H. So were that path's intermediates, and the reactants' complex and the deepest one where the potential binds them by over 34 kJ/mol, in one whole spin. That functional also gave the harmonic vibrations (by finite differences), the dipoles, the Mayer bond orders and the Hirshfeld charges, whose free atoms are spherical, spin-restricted Hartree–Fock ones. A structure that is marked as repeated is ωB97X-V's instead, as are its vibrations.", "energies": "Single points on those structures in def2-TZVPD, with no counterpoise correction. ωB97M-V is the main method, and each molecule has the spin that is lowest in it. Open shells are unrestricted, and so is a singlet saddle, pair's complex or molecule with a partly filled d shell, where ωB97X-D3(BJ) finds that lower. Those states were tested for stability only in that functional, from which the others start. The d⁰ molecules of Cr, Ru and Os were tested too, unless a doubt says otherwise, but are taken as open shells only where all four functionals prefer that by 8 kJ/mol or more, since exact exchange favours it. Other singlet molecules are restricted and untested. r²SCAN has no exact exchange, and usually puts barriers too low. Spin–orbit coupling is left out, but for the levels of free O, OH and halogen atoms, which are from separate first-order PBE0 runs in our DFT code.", "CCSD(T)": "On restricted Hartree–Fock orbitals with a frozen core, in def2-TZVPP, plus MP2's change on going to def2-QZVPP. It isn't extrapolated to a complete basis. Transition metals' outer s and p shells, and the d shells of Ga to Br and In to I, are correlated in these valence bases with no counterpoise correction, which overbinds their saddles and complexes (by up to 26 kJ/mol, or 39%, in a few tests in MP2).", "thermal_terms": "Ideal gases at 1 bar, of rigid rotors with unscaled harmonic vibrations, each in one conformer. The entropy of modes under about 100 cm⁻¹ is damped by Grimme's formula. All the methods share these terms.", "rates": "Transition-state theory from the free reactants over each saddle, with Eckart's tunnelling. That is in series with their meeting, as hard spheres 5 Å across, and with the products' parting, by detailed balance with such a meeting (or for a single product, with its falling apart at kT/h). They're forward rates, in the limit of high pressure, with any complex in a steady state. An error of 10 kJ/mol changes one eightfold at 300 °C. The shared entropies' error can be tenfold too, and isn't in the spread."}, "known_errors": ["Against measurements on small molecules, ωB97M-V missed three of our five marks. Its reaction enthalpies are off by 7 kJ/mol on average (8%) in 27 cases with no transition metal, which passed, and by 20 (24%) in 14 with one, which missed. Its 16 rates of abstraction are off threefold on average, which passed. Its 12 other rates are off twentyfold, and their changes between like cases by 106%, which missed. The worst are its only two of transition metals: Ti(NMe2)4 with NH3 is ten million times too slow, for no known reason, and Fe(CO)4 with H2, which changes spin, 20,000 times too fast. Its 20 activation energies are off by 7 kJ/mol (42%), which missed. In that order CCSD(T), which lacks that Ti case, is off by 6%, 16%, elevenfold, eightfold and 21%. Four more cases have no calculated rate. Nearly all the rates are of silanes and germanes, and none is of Mo, W, Ru, Rh or Ir, nor of an exchange between centres, a silylation, an addition to an oxo or a transfer of O.", "In 47 random cases with a rate, most of them small, a separate search from other random starts gave one over ten times higher in 1 (2%), by 300,000 times, and over ten times lower in 2.", "DFT refines only the potential's lowest saddle for a stage, unless that fails. "], "molecules": {"WOF4": {"spin": "singlet", "charges_e": ["W +1.01"], "dipole_D": 0.39, "symmetry_number": 4}, "Si2H6": {"spin": "singlet", "reacting_bonds": ["Si–Si 2.33 Å, order 0.95"], "charges_e": ["Si +0.20"], "dipole_D": 0.0, "symmetry_number": 6}, "W(SiH3O)(SiH3)F4": {"spin": "singlet", "reacting_bonds": ["W–Si 2.57 Å, order 0.97", "Si–O 1.68 Å, order 0.91"], "charges_e": ["W +0.81", "Si +0.43"], "dipole_D": 4.01, "symmetry_number": 1}}, "the_parted_bond_in_the_product": "Si–Si 3.84 Å, order 0.00", "reaction_enthalpy_at_298_K_kJ_mol": {"ωB97M-V": -0.9, "PW6B95-D3(BJ)": 2.4, "PBE0-D3(BJ)": 12.8, "r²SCAN-D4": 11.9, "CCSD(T)": 20.3, "range": "21.2 kJ/mol, 219% of their mean size", "signs": "too near zero to tell"}, "of_which_zero_point_kJ_mol": 6.9, "reaction_entropy_at_298_K_J_mol_K": -136.9, "ωB97M-V_reaction_free_energy_at_1_bar_kJ_mol": {"100 °C": 51.2, "200 °C": 66.4, "300 °C": 81.5, "400 °C": 96.7}, "paths": [{"whole_spin": "singlet", "tries": 192, "path": "The lowest found. A lower one may exist.", "stages": [{"repeated": "So it was repeated in ωB97X-V, which gave any structure and vibrations here. ", "saddle_between": "the reactants' complex and the product, by descents in DFT", "imaginary_mode_cm-1": "268i", "enthalpy_over_the_free_reactants_at_298_K_kJ_mol": {"ωB97M-V": 157.5, "PW6B95-D3(BJ)": 146.3, "PBE0-D3(BJ)": 152.9, "r²SCAN-D4": 152.2, "CCSD(T)": 167.6, "range": "21.3 kJ/mol, 14% of their mean size", "signs": "agree"}, "of_which_zero_point_kJ_mol": 7.7, "entropy_at_298_K_J_mol_K": -163.2, "parting": ["Si–Si 2.62 Å, order 0.61"], "forming": ["W–Si 2.90 Å, order 0.42", "Si–O 2.08 Å, order 0.41"], "other_bonds_between_the_two": ["W–Si 2.94 Å, order 0.25"], "charge_on_the_first_reactants_atoms_e": -0.12, "structure_Å": "W 0.00 0.00 0.00; F 1.74 -0.49 -0.41; F -1.60 0.69 0.62; F -0.38 0.47 -1.74; F 0.78 1.68 0.42; O -0.48 -1.65 0.23; Si 0.72 -2.16 1.86; H 1.46 -2.92 0.82; H -0.46 -2.80 2.48; H 1.75 -1.97 2.93; Si 0.61 0.28 2.82; H 0.13 -0.53 3.96; H -0.23 1.50 2.76; H 2.05 0.60 2.95"}]}], "rates": {"°C": [100, 200, 300, 400], "log10_rate_constant_cm3_per_molecule_and_s": {"ωB97M-V": [-37.0, -32.2, -29.0, -26.8], "PW6B95-D3(BJ)": [-35.4, -31.0, -28.0, -25.9], "PBE0-D3(BJ)": [-36.4, -31.7, -28.6, -26.4], "r²SCAN-D4": [-36.3, -31.6, -28.6, -26.4], "CCSD(T)": [-38.4, -33.3, -30.0, -27.6], "range": [3.0, 2.3, 2.0, 1.7]}, "ωB97M-V_log10_chance_per_collision": [-27.5, -22.7, -19.6, -17.4], "ωB97M-V_limited_at_300_°C_by": "a saddle", "ωB97M-V_tunnelling_factor_at_the_highest_saddle": [1.0, 1.0, 1.0, 1.0]}, "doubts": ["A single product has to lose its energy in collisions, so at a reactor's low pressure the rate can be far lower, or the product may fall apart in another way."], "run_times": ["search over shapes, conformers and spins, with the learned potential OrbMol-v2, 3 runs (6 to 14 atoms): 16 to 64 s each on 4 vCPUs (AMD EPYC, Intel Xeon).", "ωB97X-D3(BJ) relaxations and vibrations, and single points in four functionals, in PySCF (6 atoms): 185 s on 8 vCPUs (AMD EPYC).", "ωB97X-D3(BJ) relaxations and vibrations, and single points in four functionals, in PySCF (8 atoms): 60 s on 4 vCPUs (AMD EPYC).", "ωB97X-D3(BJ) relaxations and vibrations, and single points in four functionals, in PySCF (14 atoms): 1,297 s on 16 vCPUs (Intel Xeon).", "search for a reaction's path, with the learned potential OrbMol-v2, 2 runs (14 atoms): 257 to 612 s each on 16 vCPUs (AMD EPYC, Intel Xeon).", "ωB97X-D3(BJ) saddle search and vibrations, and single points in four functionals, in PySCF (14 atoms): 2,035 s on 16 vCPUs (AMD EPYC).", "ωB97X-V saddle search and vibrations, and single points in four functionals, in PySCF (14 atoms): 3,162 s on 32 vCPUs (Intel Xeon).", "CCSD(T) in a triple-zeta basis, and MP2 in that and a quadruple-zeta one, in PySCF, 2 runs (14 atoms): 3,345 to 3,374 s each on 32 vCPUs (Intel Xeon).", "CCSD(T) in a triple-zeta basis, and MP2 in that and a quadruple-zeta one, in PySCF (6 atoms): 486 s on 8 vCPUs (AMD EPYC).", "CCSD(T) in a triple-zeta basis, and MP2 in that and a quadruple-zeta one, in PySCF (8 atoms): 59 s on 4 vCPUs (AMD EPYC)."]}